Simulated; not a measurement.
{"series": "The dislocations of GaP, each in its lowest form found", "what_changes": "the dislocation", "about": "These values are gathered from the members' own records, and the series may have further members that aren't given here. A pair of members is compared in the methods that have both. The methods disagree on it if two put it in opposite orders, each by more than any stated margin, and it's otherwise too close to tell if one is within that margin. Signs are counted likewise. A percentage is null where the mean size is within the margin. Agreement between methods doesn't show that they're right.", "quantities": [{"quantity": "the excess energy in that array, in eV for each Å of line", "methods_and_checks": ["Plane-wave PAW DFT, on periodic arrays of dislocations 1 to 4 nm apart. r²SCAN relaxed the structures, and the other methods are single points. This kind of calculation missed its check against measurements. Only 4 of 11 HSE06 level depths were within a factor of 1.5 (median error 61%), and those of partials in CdTe, ZnSe and GaN, which charge each other in these cells, were 680–850% too deep. r²SCAN matched 9 of 11 imaged forms, no better than guessing, missing AlN's edge and GaN's mixed core. Two spacings in CdTe were 1% and 11% too wide. Energies and bond lengths are unchecked."], "members": [{"member": "30° Shockley partial", "r²SCAN": 0.45, "HSE06": 0.44, "dielectric-dependent r²SCAN hybrid": 0.464}, {"member": "90° Shockley partial", "r²SCAN": 0.631, "HSE06": 0.63, "dielectric-dependent r²SCAN hybrid": 0.651}, {"member": "Frank partial of interstitial type", "note": "In r²SCAN this cell has little or no gap, so its energy and structure may depend on the few k-points along the line, and a hybrid's gap or moments there can be false. A core is split or spread over 7 Å, so its parts lie nearer to the other dislocation than its middle does, and its energy depends on this cell more than a compact one's.", "r²SCAN": 1.089, "HSE06": 1.088, "dielectric-dependent r²SCAN hybrid": 1.13}, {"member": "Frank partial of vacancy type", "note": "A core is split or spread over 7 Å, so its parts lie nearer to the other dislocation than its middle does, and its energy depends on this cell more than a compact one's.", "r²SCAN": 1.035, "HSE06": 1.023, "dielectric-dependent r²SCAN hybrid": 1.067}, {"member": "perfect screw dislocation", "note": "A core is split or spread over 8 Å, so its parts lie nearer to the other dislocation than its middle does, and its energy depends on this cell more than a compact one's. The lowest form here is split into two 30° partials, side by side. ", "r²SCAN": 0.868, "HSE06": 0.853, "dielectric-dependent r²SCAN hybrid": 0.897}, {"member": "perfect 60° dislocation", "r²SCAN": 1.095, "HSE06": 1.094, "dielectric-dependent r²SCAN hybrid": 1.127}, {"member": "Lomer edge dislocation", "note": "So whatever happens over about 5 Å from a core may owe more to the cell than to a lone dislocation.", "r²SCAN": 1.192, "HSE06": 1.189, "dielectric-dependent r²SCAN hybrid": 1.227}], "agreement": {"margin": 0.005, "all methods": {"on_each_member's_sign": {"agree": 7, "disagree": 0}, "on_each_pair's_order": {"agree": 20, "disagree": 0, "too_close_to_tell": 1}}, "HSE06 against r²SCAN": {"on_each_member's_sign": {"agree": 7, "disagree": 0}, "on_each_pair's_order": {"agree": 21, "disagree": 0}, "mean_difference": -0.00614, "mean_absolute_difference_as_percent_of_the_mean_size": 0.7, "mean_absolute_difference_in_changes_between_members_as_percent_of_their_mean_size": 2.2}, "dielectric-dependent r²SCAN hybrid against r²SCAN": {"on_each_member's_sign": {"agree": 7, "disagree": 0}, "on_each_pair's_order": {"agree": 20, "disagree": 0, "too_close_to_tell": 1}, "mean_difference": 0.029, "mean_absolute_difference_as_percent_of_the_mean_size": 3.2, "mean_absolute_difference_in_changes_between_members_as_percent_of_their_mean_size": 3.4}}}, {"quantity": "how far the array's Kohn–Sham gap lies below the crystal's, in eV", "methods_and_checks": ["Plane-wave PAW DFT, on periodic arrays of dislocations 1 to 4 nm apart. r²SCAN relaxed the structures, and the other methods are single points. This kind of calculation missed its check against measurements. Only 4 of 11 HSE06 level depths were within a factor of 1.5 (median error 61%), and those of partials in CdTe, ZnSe and GaN, which charge each other in these cells, were 680–850% too deep. r²SCAN matched 9 of 11 imaged forms, no better than guessing, missing AlN's edge and GaN's mixed core. Two spacings in CdTe were 1% and 11% too wide. Energies and bond lengths are unchecked."], "members": [{"member": "30° Shockley partial", "r²SCAN": 0.67, "HSE06": 0.63, "dielectric-dependent r²SCAN hybrid": 0.69}, {"member": "90° Shockley partial", "r²SCAN": 1.03, "HSE06": 1.04, "dielectric-dependent r²SCAN hybrid": 1.08}, {"member": "Frank partial of interstitial type", "note": "In r²SCAN this cell has little or no gap, so its energy and structure may depend on the few k-points along the line, and a hybrid's gap or moments there can be false. A core is split or spread over 7 Å, so its parts lie nearer to the other dislocation than its middle does, and its energy depends on this cell more than a compact one's.", "r²SCAN": 1.85, "HSE06": 2.23, "dielectric-dependent r²SCAN hybrid": 2.35}, {"member": "Frank partial of vacancy type", "note": "A core is split or spread over 7 Å, so its parts lie nearer to the other dislocation than its middle does, and its energy depends on this cell more than a compact one's.", "r²SCAN": 0.78, "HSE06": 0.75, "dielectric-dependent r²SCAN hybrid": 0.79}, {"member": "perfect screw dislocation", "note": "A core is split or spread over 8 Å, so its parts lie nearer to the other dislocation than its middle does, and its energy depends on this cell more than a compact one's. The lowest form here is split into two 30° partials, side by side. ", "r²SCAN": 0.49, "HSE06": 0.46, "dielectric-dependent r²SCAN hybrid": 0.48}, {"member": "perfect 60° dislocation", "r²SCAN": 0.96, "HSE06": 1.0, "dielectric-dependent r²SCAN hybrid": 1.02}, {"member": "Lomer edge dislocation", "note": "So whatever happens over about 5 Å from a core may owe more to the cell than to a lone dislocation.", "r²SCAN": 1.05, "HSE06": 1.02, "dielectric-dependent r²SCAN hybrid": 1.06}], "agreement": {"margin": 0.03, "all methods": {"on_each_member's_sign": {"agree": 7, "disagree": 0}, "on_each_pair's_order": {"agree": 19, "disagree": 0, "too_close_to_tell": 2}}, "HSE06 against r²SCAN": {"on_each_member's_sign": {"agree": 7, "disagree": 0}, "on_each_pair's_order": {"agree": 19, "disagree": 0, "too_close_to_tell": 2}, "mean_difference": 0.0429, "mean_absolute_difference_as_percent_of_the_mean_size": 8.2, "mean_absolute_difference_in_changes_between_members_as_percent_of_their_mean_size": 28.3}, "dielectric-dependent r²SCAN hybrid against r²SCAN": {"on_each_member's_sign": {"agree": 7, "disagree": 0}, "on_each_pair's_order": {"agree": 20, "disagree": 0, "too_close_to_tell": 1}, "mean_difference": 0.0914, "mean_absolute_difference_as_percent_of_the_mean_size": 9.7, "mean_absolute_difference_in_changes_between_members_as_percent_of_their_mean_size": 32.8}}}]}